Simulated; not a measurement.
{"material": "P-3m1 CaZn₂As₂(10-11) on Pnma BaBr₂(101)", "family": "junctions of semiconductors and insulators", "design": {"substrate": "BaBr2", "film": "CaZn2As2", "fit": 1}, "method": "One abrupt interface between two stoichiometric slabs in vacuum, at 0 K, with the film strained to the substrate. Indices are on the axes of each space group's standard setting. Each crystal was relaxed beforehand in r²SCAN+rVV10 in VASP. The learned potential PET-MAD ranked its faces and endings, and with D3 chose the arrangement, and but for magnetic metals and some other magnets set the film's thinning and inner displacements and each slab's far face, which DFT holds as they are. r²SCAN+rVV10 in our DFT code (PAW, 480 eV, dipole correction) relaxed up to 6 Å on each side of the interface, and the same atoms of each slab alone, for up to three pairs of endings. The values are those of the pair with the highest work of separation less the cost of its two cuts, which is the potential's less what the bare slabs gain in DFT. Band edges are those of the unstrained bulk crystals in HSE06, plus any spin–orbit shift from r²SCAN in VASP, lined up by the atoms' potentials in each slab's middle, and followed to the interface along any field there.", "check_against_measurements": {"summary": "The valence offsets were compared with published measurements on 103 pairs, whatever face was measured, and the conduction offsets on 40, many of them derived from measured gaps. They were 0.91 and 0.93 eV off (root mean square). Half of the valence offsets were within 0.38 eV, but 19 missed by over 1 eV, and the worst by 3.9 eV. Sorted afterwards, those with a face that is said to be made neutral by a partly filled plane, or with a warning of a field, did no better than predicting no change, and those with a gap of over 6 eV were about 1.2 eV off. The work and the dipole are unchecked. About a fifth of the library was added after this comparison: most of its magnets, ordered alloys and semimetals, every crystal of over 24 atoms, and those with Pr, Nd or a noble gas.", "properties": {"valence offset": {"bar": "missed, with a mean error in a change of 0.92 eV, against a bar of 0.35 and 1.76 for predicting no change", "least_change_taken_as_resolved": "0.95 eV"}, "conduction offset": {"bar": "missed, with a mean error in a change of 0.70 eV, against a bar of 0.35 and 1.42 for predicting no change", "least_change_taken_as_resolved": "0.95 eV"}}}, "warnings": ["Nothing tests how far the two crystals would react in time, or whether this interface could be grown. Other faces, endings or oxygen contents can give very different values."], "caution": "Some of these results are doubtful; see the notes after them.", "substrate": {"formula": "BaBr2", "space_group": "Pnma", "lattice_lengths_A": [8.241, 4.939, 9.924], "face": "(101)", "cells_in_the_ending": 1, "outer_planes_before_relaxing": "Br, Ba at 1.3 Å, Br at 1.8 Å, Br at 2.4 Å", "on_the_relaxed_bare_face": "each element's outermost atom lies at a depth of 0.0 Å for Br and 1.4 Å for Ba", "hse06_gap_eV": 5.19, "r2scan_rvv10_gap_without_spin_orbit_coupling_eV": 4.68, "spin_orbit_coupling_included": true, "bare_ionisation_energy_eV": 7.63, "bare_electron_affinity_eV": 2.44}, "film": {"formula": "CaZn2As2", "space_group": "P-3m1", "lattice_lengths_A": [4.134, 4.134, 6.963], "face": "(10-11)", "cells_in_the_ending": 1, "outer_planes_before_relaxing": "Zn, CaAs at 0.8 Å, As at 1.2 Å, Zn at 1.9 Å", "on_the_relaxed_bare_face": "each element's outermost atom lies at a depth of 0.0 Å for Zn, 0.1 Å for As and 0.5 Å for Ca", "note": "The lattice lengths are the unstrained crystal's, and the bare levels the strained film's.", "hse06_gap_eV": 1.21, "r2scan_rvv10_gap_without_spin_orbit_coupling_eV": 0.89, "spin_orbit_coupling_included": true, "bare_ionisation_energy_eV": 3.99, "bare_electron_affinity_eV": 2.78}, "fit": "4 cells of CaZn₂As₂(10-11) on 2 of BaBr₂(101), with [01-1-1] along [010], in 127.4 Å² and 212 atoms; the film is strained by +0.3% and −1.9% in the plane and +0.5% along its normal", "values": {"valence_offset_eV": 3.47, "conduction_offset_eV": -0.51, "work_of_separation_J_per_m2": 0.41, "shortest_distance_across_A": 2.81, "interface_dipole_eV": -0.17, "alignment": "straddling (type I), with the lower conduction edge in CaZn₂As₂ and the higher valence edge in CaZn₂As₂"}, "standard_errors": {}, "definitions": {"valence_offset_eV": "The film's valence edge less the substrate's.", "conduction_offset_eV": "The film's conduction edge less the substrate's.", "work_of_separation_J_per_m2": "The energy to part the interface into two relaxed slabs, with the film still strained.", "shortest_distance_across_A": "The shortest distance between an atom of the substrate and one of the film.", "interface_dipole_eV": "How far joining raises the film's levels against the substrate's, from where a common vacuum level puts them."}, "search": ["the learned potential PET-MAD, with D3's dispersion, relaxed 32 placings of 2 pairs of endings, and has a work of separation of 0.46 J/m² for this one", "BaBr₂ ends, before relaxing and in one cell of its face, in Br, Ba at 1.3 Å, Br at 1.8 Å, Br at 2.4 Å", "CaZn₂As₂ ends, before relaxing and in one cell of its face, in Zn, CaAs at 0.8 Å, As at 1.2 Å, Zn at 1.9 Å"], "other_endings": ["in the same DFT with BaBr₂ ending in Br, BaBr at 2.1 Å, which ranks 0.20 J/m² behind: valence offset +4.07 eV, conduction offset +0.09 eV, dipole −0.19 eV and work of separation 0.19 J/m², with a bare ionisation energy of 8.25 eV for BaBr₂ and Zn–Br nearest across (its joined cell's furthest atom, of Br, moved 0.69 Å)"], "bonding": "shortest distance across 2.81 Å (Ca–Br, the film's atom first); contacts within 1.17 times their covalent radii and 0.7 Å of both atoms' shortest: Ca–Br 3.1 per nm² at 2.81–3.18 Å, As–Ba 2.4 per nm² at 3.37–3.76 Å, Zn–Ba 1.6 per nm² at 3.52–3.86 Å", "structure": {"cell_A": [[9.878, 0.0, 0.0], [0.0, 12.9, 0.0], [0.0, 0.0, 56.0]], "symbols": "Br Ba Br Br Br Ba Ba Br Br Br Ba Br Br Ba Br Br Br Ba Ba Br Br Br Ba Br Br Ba Br Br Br Ba Ba Br Br Br Ba Br Br Ba Br Br Br Ba Ba Br Br Br Ba Br Br Ba Br Br Br Ba Ba Br Br Br Ba Br Br Ba Br Br Br Ba Ba Br Br Br Ba Br Zn As Ca As Zn Zn As Ca As Zn Zn As Ca As Zn Zn As Ca As Zn Zn As Ca As Zn Zn As Ca As Zn Zn As Ca As Zn Zn As Ca As Zn Zn As Ca As Zn Zn As Ca As Zn Zn As Ca As Zn Zn As Ca As Zn Zn As Ca As Zn Zn As Ca As Zn Zn As Ca As Zn Zn As Ca As Zn Zn As Ca As Zn Zn As Ca As Zn Zn As Ca As Zn Zn As Ca As Zn Zn As Ca As Zn Zn As Ca As Zn Zn As Ca As Zn Zn As Ca As Zn Zn As Ca As Zn Zn As Ca As Zn Zn As Ca As Zn Zn As Ca As Zn", "substrate_atoms": 72, "positions_from_the_learned_potential_A": [[3.71, 1.48, 7.45], [3.7, 4.32, 8.85], [1.23, 6.37, 8.71], [3.7, 9.59, 9.75], [1.24, 2.55, 10.2], [3.7, 12.8, 10.15], [1.23, 8.32, 11.54], [3.7, 5.56, 11.83], [1.24, 11.72, 12.08], [3.7, 1.69, 12.8], [1.23, 3.7, 13.35], [3.7, 9.19, 13.61], [1.23, 6.61, 14.55], [3.7, 12.12, 14.92], [1.23, 1.22, 15.43], [3.7, 4.11, 15.99], [1.23, 10.26, 16.35], [3.7, 7.48, 16.42], [1.23, 3.05, 18.08], [3.7, 0.27, 18.15], [1.23, 6.42, 18.51], [3.7, 9.31, 19.07], [1.23, 11.31, 19.58], [3.7, 3.92, 19.95], [1.23, 1.34, 20.89], [3.64, 6.86, 21.17], [1.2, 8.87, 21.66], [3.63, 11.77, 22.42], [1.3, 4.88, 22.78], [3.69, 2.29, 22.86], [1.22, 10.6, 24.35], [3.27, 7.97, 24.41], [1.54, 0.98, 25.09], [3.73, 4.15, 25.94], [1.22, 6.06, 25.95], [8.68, 11.54, 26.13], [8.65, 1.48, 7.45], [8.64, 4.32, 8.85], [6.17, 6.37, 8.71], [8.64, 9.59, 9.75], [6.17, 2.55, 10.2], [8.64, 12.8, 10.15], [6.17, 8.32, 11.54], [8.64, 5.56, 11.83], [6.17, 11.72, 12.08], [8.64, 1.69, 12.8], [6.17, 3.7, 13.35], [8.64, 9.19, 13.61], [6.17, 6.61, 14.55], [8.64, 12.12, 14.92], [6.17, 1.22, 15.43], [8.64, 4.11, 15.99], [6.17, 10.26, 16.35], [8.64, 7.48, 16.42], [6.17, 3.05, 18.08], [8.64, 0.27, 18.15], [6.17, 6.42, 18.51], [8.64, 9.31, 19.07], [6.17, 11.31, 19.58], [8.64, 3.92, 19.95], [6.17, 1.34, 20.89], [8.66, 6.84, 21.14], [6.16, 8.8, 21.88], [8.72, 11.76, 22.29], [6.15, 4.85, 22.52], [8.67, 2.21, 22.84], [6.23, 10.96, 24.24], [8.91, 7.81, 24.39], [6.1, 1.24, 24.76], [8.83, 3.82, 25.66], [6.38, 5.86, 25.47], [5.96, 8.74, 26.43], [8.18, 6.3, 48.55], [7.96, 3.91, 48.44], [0.99, 4.22, 48.1], [6.36, 7.75, 47.98], [6.02, 5.44, 47.06], [8.24, 3.69, 45.93], [0.6, 4.53, 45.19], [1.07, 1.59, 44.94], [6.47, 5.1, 44.66], [8.7, 5.95, 43.99], [0.93, 4.28, 42.71], [0.68, 1.9, 41.99], [6.08, 5.41, 41.75], [9.01, 5.7, 41.51], [8.76, 3.32, 40.79], [0.98, 1.65, 39.51], [5.68, 5.73, 38.79], [8.6, 6.02, 38.55], [9.06, 3.08, 38.31], [1.41, 3.93, 37.59], [5.98, 5.48, 36.31], [8.2, 6.33, 35.59], [8.66, 3.39, 35.35], [1.71, 3.68, 35.11], [6.4, 7.75, 34.39], [8.5, 6.08, 33.11], [8.26, 3.71, 32.43], [1.34, 3.95, 32.14], [6.74, 7.51, 31.93], [6.46, 5.13, 31.2], [8.76, 3.27, 30.06], [0.96, 4.27, 29.1], [6.32, 7.9, 29.05], [6.69, 4.92, 28.71], [8.93, 5.68, 28.74], [5.71, 3.08, 48.55], [5.49, 0.68, 48.44], [8.39, 1.0, 48.1], [3.89, 4.53, 47.98], [3.55, 2.22, 47.06], [5.77, 0.46, 45.93], [8.01, 1.3, 45.19], [8.48, 11.26, 44.94], [4.0, 1.88, 44.66], [6.23, 2.72, 43.99], [8.34, 1.05, 42.71], [8.09, 11.58, 41.99], [3.61, 2.19, 41.75], [6.54, 2.48, 41.51], [6.29, 0.1, 40.79], [8.39, 11.33, 39.51], [3.21, 2.5, 38.79], [6.13, 2.79, 38.55], [6.59, 12.75, 38.31], [8.81, 0.7, 37.59], [3.51, 2.26, 36.31], [5.73, 3.1, 35.59], [6.19, 0.17, 35.35], [9.12, 0.45, 35.11], [3.93, 4.53, 34.39], [6.03, 2.86, 33.11], [5.81, 0.49, 32.5], [8.76, 0.75, 32.13], [4.24, 4.27, 31.92], [3.99, 1.88, 31.18], [6.2, 0.21, 30.09], [8.36, 1.08, 29.11], [3.84, 4.52, 28.93], [4.27, 1.65, 28.71], [6.53, 2.48, 28.45], [3.25, 12.75, 48.55], [3.02, 10.36, 48.44], [5.92, 10.67, 48.1], [1.42, 1.3, 47.98], [1.08, 11.89, 47.06], [3.3, 10.14, 45.93], [5.54, 10.98, 45.19], [6.01, 8.04, 44.94], [1.53, 11.55, 44.66], [3.76, 12.4, 43.99], [5.87, 10.73, 42.71], [5.62, 8.35, 41.99], [1.14, 11.86, 41.75], [4.07, 12.15, 41.51], [3.82, 9.77, 40.79], [5.92, 8.1, 39.51], [0.74, 12.18, 38.79], [3.66, 12.46, 38.55], [4.13, 9.53, 38.31], [6.34, 10.37, 37.59], [1.04, 11.93, 36.31], [3.26, 12.78, 35.59], [3.72, 9.84, 35.35], [6.65, 10.13, 35.11], [1.46, 1.3, 34.39], [3.56, 12.53, 33.11], [3.31, 10.14, 32.44], [6.25, 10.47, 32.18], [1.78, 1.05, 31.89], [1.54, 11.6, 31.13], [3.76, 9.82, 30.04], [5.9, 10.8, 29.26], [1.28, 1.4, 28.06], [1.83, 11.36, 28.61], [4.08, 12.18, 28.59], [0.78, 9.53, 48.55], [0.55, 7.13, 48.44], [3.46, 7.45, 48.1], [8.83, 10.98, 47.98], [8.49, 8.67, 47.06], [0.83, 6.91, 45.93], [3.07, 7.75, 45.19], [3.54, 4.81, 44.94], [8.94, 8.33, 44.66], [1.29, 9.17, 43.99], [3.4, 7.5, 42.71], [3.15, 5.13, 41.99], [8.55, 8.64, 41.75], [1.6, 8.92, 41.51], [1.35, 6.55, 40.79], [3.45, 4.88, 39.51], [8.14, 8.95, 38.79], [1.2, 9.24, 38.55], [1.66, 6.3, 38.31], [3.88, 7.15, 37.59], [8.45, 8.71, 36.31], [0.79, 9.55, 35.59], [1.25, 6.62, 35.35], [4.18, 6.9, 35.11], [8.87, 10.98, 34.39], [1.1, 9.31, 33.11], [0.87, 6.9, 32.46], [3.79, 7.21, 32.15], [9.21, 10.72, 31.89], [8.99, 8.33, 31.18], [1.3, 6.6, 30.07], [3.39, 7.47, 29.08], [8.76, 11.04, 28.89], [9.26, 8.07, 28.64], [1.61, 8.98, 28.58]], "relaxed_positions_A": [[3.71, 1.48, 7.45], [3.7, 4.32, 8.85], [1.23, 6.37, 8.71], [3.7, 9.59, 9.75], [1.24, 2.55, 10.2], [3.7, 12.8, 10.15], [1.23, 8.32, 11.54], [3.7, 5.56, 11.83], [1.24, 11.72, 12.08], [3.7, 1.69, 12.8], [1.23, 3.7, 13.35], [3.7, 9.19, 13.61], [1.23, 6.61, 14.55], [3.7, 12.12, 14.92], [1.23, 1.22, 15.43], [3.7, 4.11, 15.99], [1.23, 10.26, 16.35], [3.7, 7.48, 16.42], [1.23, 3.05, 18.08], [3.7, 0.27, 18.15], [1.23, 6.42, 18.51], [3.7, 9.31, 19.07], [1.23, 11.31, 19.58], [3.7, 3.92, 19.95], [1.23, 1.34, 20.89], [3.63, 6.86, 21.21], [1.2, 8.89, 21.66], [3.63, 11.77, 22.39], [1.3, 4.9, 22.76], [3.68, 2.3, 22.88], [1.21, 10.61, 24.39], [3.27, 7.97, 24.4], [1.49, 1.0, 25.05], [3.73, 4.15, 25.89], [1.24, 6.09, 26.01], [8.65, 11.55, 26.11], [8.65, 1.48, 7.45], [8.64, 4.32, 8.85], [6.17, 6.37, 8.71], [8.64, 9.59, 9.75], [6.17, 2.55, 10.2], [8.64, 12.8, 10.15], [6.17, 8.32, 11.54], [8.64, 5.56, 11.83], [6.17, 11.72, 12.08], [8.64, 1.69, 12.8], [6.17, 3.7, 13.35], [8.64, 9.19, 13.61], [6.17, 6.61, 14.55], [8.64, 12.12, 14.92], [6.17, 1.22, 15.43], [8.64, 4.11, 15.99], [6.17, 10.26, 16.35], [8.64, 7.48, 16.42], [6.17, 3.05, 18.08], [8.64, 0.27, 18.15], [6.17, 6.42, 18.51], [8.64, 9.31, 19.07], [6.17, 11.31, 19.58], [8.64, 3.92, 19.95], [6.17, 1.34, 20.89], [8.68, 6.84, 21.19], [6.16, 8.8, 21.87], [8.71, 11.74, 22.26], [6.14, 4.87, 22.52], [8.69, 2.17, 22.87], [6.21, 10.97, 24.26], [8.91, 7.83, 24.39], [6.11, 1.25, 24.74], [8.84, 3.87, 25.61], [6.38, 5.87, 25.48], [5.95, 8.76, 26.42], [8.18, 6.3, 48.55], [7.96, 3.9, 48.43], [0.99, 4.21, 48.1], [6.36, 7.75, 47.98], [6.02, 5.44, 47.05], [8.24, 3.68, 45.93], [0.6, 4.52, 45.18], [1.07, 1.58, 44.94], [6.47, 5.1, 44.65], [8.7, 5.94, 43.98], [0.93, 4.27, 42.7], [0.68, 1.9, 41.99], [6.08, 5.41, 41.74], [9.01, 5.69, 41.51], [8.76, 3.32, 40.79], [0.98, 1.65, 39.51], [5.68, 5.72, 38.79], [8.6, 6.01, 38.55], [9.06, 3.07, 38.31], [1.41, 3.92, 37.59], [5.98, 5.47, 36.31], [8.2, 6.32, 35.59], [8.66, 3.38, 35.35], [1.71, 3.67, 35.11], [6.4, 7.74, 34.39], [8.5, 6.07, 33.11], [8.25, 3.71, 32.4], [1.34, 3.95, 32.15], [6.74, 7.51, 31.92], [6.45, 5.13, 31.19], [8.77, 3.26, 30.04], [0.95, 4.27, 29.08], [6.32, 7.89, 29.07], [6.69, 4.92, 28.7], [8.93, 5.69, 28.73], [5.71, 3.07, 48.55], [5.49, 0.67, 48.43], [8.39, 0.99, 48.1], [3.89, 4.52, 47.98], [3.55, 2.21, 47.05], [5.77, 0.46, 45.93], [8.01, 1.29, 45.18], [8.48, 11.25, 44.94], [4.0, 1.87, 44.65], [6.23, 2.72, 43.98], [8.34, 1.05, 42.7], [8.09, 11.57, 41.99], [3.61, 2.18, 41.74], [6.54, 2.47, 41.51], [6.29, 0.09, 40.79], [8.39, 11.32, 39.51], [3.21, 2.5, 38.79], [6.13, 2.78, 38.55], [6.59, 12.74, 38.31], [8.81, 0.69, 37.59], [3.51, 2.25, 36.31], [5.73, 3.1, 35.59], [6.19, 0.16, 35.35], [9.12, 0.45, 35.11], [3.93, 4.52, 34.39], [6.03, 2.85, 33.11], [5.8, 0.49, 32.47], [8.75, 0.74, 32.14], [4.24, 4.26, 31.91], [3.99, 1.87, 31.15], [6.21, 0.2, 30.07], [8.35, 1.07, 29.1], [3.86, 4.51, 28.96], [4.27, 1.65, 28.67], [6.52, 2.48, 28.43], [3.25, 12.75, 48.55], [3.02, 10.35, 48.43], [5.92, 10.66, 48.1], [1.42, 1.3, 47.98], [1.08, 11.89, 47.05], [3.3, 10.13, 45.93], [5.54, 10.97, 45.18], [6.01, 8.03, 44.94], [1.53, 11.55, 44.65], [3.76, 12.39, 43.98], [5.87, 10.72, 42.7], [5.62, 8.34, 41.99], [1.14, 11.86, 41.74], [4.07, 12.14, 41.51], [3.82, 9.77, 40.79], [5.92, 8.1, 39.51], [0.74, 12.17, 38.79], [3.66, 12.46, 38.55], [4.13, 9.52, 38.31], [6.34, 10.37, 37.59], [1.04, 11.92, 36.31], [3.26, 12.77, 35.59], [3.72, 9.83, 35.35], [6.65, 10.12, 35.11], [1.46, 1.29, 34.39], [3.56, 12.52, 33.11], [3.3, 10.14, 32.4], [6.26, 10.46, 32.18], [1.79, 1.04, 31.88], [1.54, 11.6, 31.1], [3.75, 9.82, 30.0], [5.89, 10.79, 29.24], [1.3, 1.38, 28.2], [1.83, 11.34, 28.56], [4.08, 12.17, 28.54], [0.78, 9.52, 48.55], [0.55, 7.12, 48.43], [3.46, 7.44, 48.1], [8.83, 10.97, 47.98], [8.49, 8.66, 47.05], [0.83, 6.91, 45.93], [3.07, 7.74, 45.18], [3.54, 4.8, 44.94], [8.94, 8.32, 44.65], [1.29, 9.17, 43.98], [3.4, 7.5, 42.7], [3.15, 5.12, 41.99], [8.55, 8.63, 41.74], [1.6, 8.92, 41.51], [1.35, 6.54, 40.79], [3.45, 4.87, 39.51], [8.14, 8.95, 38.79], [1.2, 9.23, 38.55], [1.66, 6.29, 38.31], [3.88, 7.14, 37.59], [8.45, 8.7, 36.31], [0.79, 9.55, 35.59], [1.25, 6.61, 35.35], [4.18, 6.9, 35.11], [8.87, 10.97, 34.39], [1.1, 9.3, 33.11], [0.85, 6.91, 32.43], [3.79, 7.2, 32.15], [9.21, 10.7, 31.88], [8.98, 8.33, 31.15], [1.32, 6.57, 30.04], [3.39, 7.47, 29.05], [8.77, 11.04, 28.91], [9.24, 8.08, 28.59], [1.59, 8.96, 28.55]], "largest_force_eV_per_A": 0.066}, "notes_on_the_results": {"warnings": ["The joined cell has rearranged, moving an atom of Br in BaBr₂ by 3.7 Å, and another search could end elsewhere."]}, "run_times": ["structure search with the learned potential PET-MAD and D3 (212 atoms): 334 s on 16 vCPUs (AMD EPYC).", "r²SCAN+rVV10 potentials and edges of a bulk crystal in our DFT code, 2 runs (5 to 12 atoms): 6 to 8 s each on 16 vCPUs (AMD EPYC, Intel Xeon).", "HSE06 band edges of a bulk crystal in our DFT code, 2 runs (5 to 12 atoms): 11 to 12 s each on 16 vCPUs (Intel Xeon).", "r²SCAN+rVV10 relaxation of a slab in our DFT code, 5 runs (72 to 212 atoms): 47 to 1,526 s each on 16 vCPUs (Intel Xeon).", "r²SCAN+rVV10 single point of a slab in our DFT code, 5 runs (72 to 212 atoms): 35 to 459 s each on 16 vCPUs (Intel Xeon)."]}